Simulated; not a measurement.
{"title": "Ordered monolayers of R–SH (R = pentafluorophenyl) on bare TiN(100)", "method": "Plane-wave PAW DFT in VASP 6.6.1, at 0 K with no vibrations. rev-vdW-DF2 relaxed the structures, and r²SCAN+rVV10, optB88-vdW and BEEF-vdW are single points on those. The three vdW-DFs use VASP's recommended PAW datasets at 500 eV, and r²SCAN+rVV10 harder ones at 600 eV. The single points have real-space projectors, a dipole correction and on a metal a finer mesh of k-points than the relaxations. Smearing is Gaussian, of 0.15 eV on a metal and otherwise 0.03, and energies are extrapolated to none. At each density, rigid molecules with extended chains were packed from random starts, the learned potential PET-MAD-S with D3 relaxed and varied the best of those, and DFT relaxed the lowest few. The free molecule is the lowest of up to four conformers, with its chain extended. Further searches started with a ring lying flat on the face, and at each density also with an upright molecule beside it. That one had to stay bound to the face.", "known_errors": "This kind of calculation missed our marks against measured monolayers, each of which was compared at its measured density, or else at the one with the lowest energy per molecule. For 33 layers the change of work function was off by 0.5 to 0.6 eV (69 to 87%, by the functional), mostly too negative, which is about as poor as guessing one value. Only 8 of those were measured from a clean face, and there rev-vdW-DF2 was off by 0.4 eV (56%). The tilts of 22 were off by 23° (109%), mostly too large. The thicknesses of 13 were off by 18%, and the densities of 18 by 19%, both mostly too small. The energies are unchecked. A second, harder search of 55 random layers found a packing over 0.1 eV lower for 3 of them, by up to 0.3 eV (16%). It moved their changes of work function, which depend strongly on the packing, by about 0.14 eV (12%) on average, and by up to 1.6 eV. Finer k-points moved 16 layers' energies by at most 0.02 eV (0.3% on average). The layer is a perfect crystal with at most three molecules in its cell, on a flat face. So small a cell can space the heads unevenly, which overstates a layer's crowding. A real layer has disordered chains, domains and pinholes, and may rebuild the face, as thiolates do on Cu, Ag and Au by binding adatoms. The search started from the stated form of the head, with acidic protons free to move, so another form may be lower. No barrier to forming the layer, or to its falling apart, was calculated. The energies leave out the entropy that a gas loses on binding, and any solvent, so they don't by themselves say which density forms. ", "face": {"name": "bare TiN(100)", "made": "The slab was cut from the bulk crystal, with 4 atomic layers. The lowest 2 are held at the bulk's places. It keeps the lattice constants of r²SCAN+rVV10, and was relaxed again in each layer's own cell."}, "molecule": {"formula": "C₆HF₅S", "smiles": "Sc1c(F)c(F)c(F)c(F)c1F", "R": "pentafluorophenyl"}, "equation": "R–SH → RS* + ½ H₂", "notation": "* marks what is on the face, and a negative energy is downhill from the clean face and the gas. A tilt is from the face's normal, and the thickness runs from the clean face's highest atom to each molecule's highest, both other than H, and is averaged over the cell's molecules. The change of work function is that of the vacuum level over the face, against that under the slab.", "layers": [{"molecules_per_nm²": 3.74, "area_per_molecule_Å²": 26.8, "molecules_in_the_cell": 2, "k_points": "5×7", "energy_of_the_equation_per_molecule_eV": {"rev-vdW-DF2": -1.62, "r²SCAN+rVV10": -1.92, "optB88-vdW": -1.92, "BEEF-vdW": -1.37}, "energy_per_area_in_rev-vdW-DF2_eV_per_nm²": -6.0, "change_of_work_function_eV": {"rev-vdW-DF2": 2.62, "r²SCAN+rVV10": 2.81, "optB88-vdW": 2.68, "BEEF-vdW": 2.82}, "work_function_of_the_clean_slab_eV": {"rev-vdW-DF2": 3.19, "r²SCAN+rVV10": 2.8, "optB88-vdW": 3.2, "BEEF-vdW": 3.15}, "tilt_of_each_tail_degrees": [40, 40], "thickness_Å": 7.2, "each_molecule's_bonds_to_the_face_Å": ["F–Ti 2.34, S–Ti 2.44", "F–Ti 2.34, S–Ti 2.44"], "packings_relaxed_with_the_potential": 76, "DFT's_other_packings_above_it_eV_per_molecule": [0.12, 0.12]}, {"molecules_per_nm²": 3.2, "area_per_molecule_Å²": 31.2, "molecules_in_the_cell": 2, "k_points": "5×6", "energy_of_the_equation_per_molecule_eV": {"rev-vdW-DF2": -1.64, "r²SCAN+rVV10": -1.93, "optB88-vdW": -1.92, "BEEF-vdW": -1.41}, "energy_per_area_in_rev-vdW-DF2_eV_per_nm²": -5.2, "change_of_work_function_eV": {"rev-vdW-DF2": 2.2, "r²SCAN+rVV10": 2.38, "optB88-vdW": 2.25, "BEEF-vdW": 2.37}, "work_function_of_the_clean_slab_eV": {"rev-vdW-DF2": 3.18, "r²SCAN+rVV10": 2.79, "optB88-vdW": 3.19, "BEEF-vdW": 3.14}, "tilt_of_each_tail_degrees": [44, 45], "thickness_Å": 6.3, "each_molecule's_bonds_to_the_face_Å": ["F–Ti 2.58, S–Ti 2.62, S–Ti 2.68", "S–Ti 2.43, F–Ti 2.55"], "packings_relaxed_with_the_potential": 61, "DFT's_other_packings_above_it_eV_per_molecule": [0.02, 0.07]}, {"molecules_per_nm²": 2.8, "area_per_molecule_Å²": 35.7, "molecules_in_the_cell": 1, "k_points": "7×7", "energy_of_the_equation_per_molecule_eV": {"rev-vdW-DF2": -1.72, "r²SCAN+rVV10": -1.99, "optB88-vdW": -1.98, "BEEF-vdW": -1.47}, "energy_per_area_in_rev-vdW-DF2_eV_per_nm²": -4.8, "change_of_work_function_eV": {"rev-vdW-DF2": 1.86, "r²SCAN+rVV10": 2.01, "optB88-vdW": 1.91, "BEEF-vdW": 2.01}, "work_function_of_the_clean_slab_eV": {"rev-vdW-DF2": 3.19, "r²SCAN+rVV10": 2.8, "optB88-vdW": 3.2, "BEEF-vdW": 3.15}, "tilt_of_each_tail_degrees": [48], "thickness_Å": 5.9, "each_molecule's_bonds_to_the_face_Å": ["S–Ti 2.58, F–Ti 2.62, S–Ti 2.72"], "packings_relaxed_with_the_potential": 52, "DFT's_other_packings_above_it_eV_per_molecule": [0.01, 0.08]}], "between_the_densities": {"molecules_per_nm²_with_the_lowest_energy_per_molecule": {"rev-vdW-DF2": 2.8, "r²SCAN+rVV10": 2.8, "optB88-vdW": 2.8, "BEEF-vdW": 2.8}, "one_density_is_within_0.05_eV_of_the_lowest_in_every_method": true, "energy_of_each_added_molecule_eV": {"from 2.80 to 3.20 per nm²": {"rev-vdW-DF2": -1.1, "r²SCAN+rVV10": -1.5, "optB88-vdW": -1.5, "BEEF-vdW": -1.0}, "from 3.20 to 3.74 per nm²": {"rev-vdW-DF2": -1.5, "r²SCAN+rVV10": -1.9, "optB88-vdW": -1.9, "BEEF-vdW": -1.1}}, "note": "An added molecule's energy is a small difference between two layers, which magnifies their errors several times."}, "structure_of_one_layer": {"molecules_per_nm²": 3.74, "cell_Å": [[-1.657, 8.285, 0.0], [-5.799, -3.314, 0.0], [0.0, 0.0, 30.0]], "atoms_Å": ["Ti -0.41 2.07 1.00 held", "N -4.14 -0.83 1.00 held", "Ti -4.14 -0.83 3.11 held", "N -2.07 -0.41 3.11 held", "Ti -2.10 -0.42 5.25", "N -0.01 0.00 5.26", "Ti -0.00 0.01 7.27", "N -2.90 3.74 7.39", "Ti -4.56 1.24 1.00 held", "N -2.49 1.66 1.00 held", "Ti -2.49 1.66 3.11 held", "N -0.41 2.07 3.11 held", "Ti -0.39 2.08 5.23", "N -4.14 -0.83 5.25", "Ti -4.13 -0.83 7.40", "N -1.26 6.22 7.33", "Ti -1.24 6.21 1.00 held", "N -4.97 3.31 1.00 held", "Ti -4.97 3.31 3.11 held", "N -2.90 3.73 3.11 held", "Ti -2.93 3.72 5.24", "N -0.84 4.14 5.26", "Ti -0.82 4.15 7.27", "N -2.07 -0.41 7.39", "Ti -5.38 5.38 1.00 held", "N -3.31 5.80 1.00 held", "Ti -3.31 5.80 3.11 held", "N -1.24 6.21 3.11 held", "Ti -1.22 6.22 5.23", "N -4.97 3.31 5.25", "Ti -4.96 3.31 7.40", "N -0.43 2.08 7.33", "Ti -2.07 -0.41 1.00 held", "N 0.00 0.00 1.00 held", "Ti 0.00 0.00 3.11 held", "N -5.38 5.38 3.11 held", "Ti -5.38 5.38 5.21", "N -3.30 5.80 5.26", "Ti -3.32 5.80 7.29", "N -4.55 1.23 7.28", "Ti -2.90 3.73 1.00 held", "N -0.83 4.14 1.00 held", "Ti -0.83 4.14 3.11 held", "N -4.56 1.24 3.11 held", "Ti -4.55 1.24 5.21", "N -2.47 1.66 5.26", "Ti -2.50 1.67 7.29", "N -5.38 5.37 7.28", "S -5.56 3.03 9.75", "C -4.31 2.85 10.97", "C -4.59 3.31 12.27", "F -5.73 4.00 12.51", "C -3.73 3.09 13.35", "F -4.05 3.57 14.57", "C -2.54 2.39 13.16", "F -1.72 2.16 14.20", "C -2.23 1.92 11.89", "F -1.13 1.16 11.72", "C -3.10 2.17 10.83", "F -2.72 1.61 9.62", "S -4.74 -1.11 9.75", "C -3.49 -1.29 10.97", "C -2.27 -1.97 10.83", "F -1.89 -2.53 9.62", "C -1.41 -2.22 11.89", "F -0.31 -2.98 11.72", "C -1.73 -1.75 13.16", "F -0.90 -1.98 14.20", "C -2.92 -1.04 13.35", "F -3.23 -0.57 14.57", "C -3.77 -0.83 12.27", "F -4.91 -0.13 12.50"]}, "run_times": ["rev-vdW-DF2 relaxation of a molecule in VASP, with the learned potential PET-MAD-S choosing the steps (13 atoms): 239 s on 32 vCPUs (AMD EPYC).", "single points of a molecule in VASP, in rev-vdW-DF2, optB88-vdW, BEEF-vdW (13 atoms): 351 s on 32 vCPUs (AMD EPYC).", "single points of a molecule in VASP, in r²SCAN+rVV10 (13 atoms): 213 s on 32 vCPUs (AMD EPYC).", "rev-vdW-DF2 relaxation of a molecule in VASP, with the learned potential PET-MAD-S choosing the steps (2 atoms): 160 s on 8 vCPUs (AMD EPYC).", "single points of a molecule in VASP, in rev-vdW-DF2, optB88-vdW, BEEF-vdW (2 atoms): 206 s on 8 vCPUs (AMD EPYC).", "single points of a molecule in VASP, in r²SCAN+rVV10 (2 atoms): 183 s on 8 vCPUs (AMD EPYC).", "search over packings with the learned potential PET-MAD-S and D3, 5 runs (72 to 88 atoms): 261 to 555 s each on 32 vCPUs (AMD EPYC, Intel Xeon).", "rev-vdW-DF2 relaxation in VASP, with the learned potential PET-MAD-S choosing the steps, 8 runs (56 to 80 atoms): 1,048 to 3,266 s each on 32 vCPUs (AMD EPYC, Intel Xeon).", "rev-vdW-DF2 relaxation in VASP, with the learned potential PET-MAD-S choosing the steps, 9 runs (32 to 48 atoms): 679 to 2,247 s each on 16 vCPUs (AMD EPYC, Intel Xeon).", "single points in VASP, in rev-vdW-DF2, optB88-vdW, BEEF-vdW, 4 runs (56 to 80 atoms): 2,854 to 4,211 s each on 32 vCPUs (AMD EPYC, Intel Xeon).", "single points in VASP, in rev-vdW-DF2, optB88-vdW, BEEF-vdW, 6 runs (32 to 48 atoms): 1,988 to 8,696 s each on 16 vCPUs (AMD EPYC, Intel Xeon).", "single points in VASP, in r²SCAN+rVV10, 6 runs (32 to 80 atoms): 3,191 to 8,609 s each on 32 vCPUs (AMD EPYC, Intel Xeon).", "single points in VASP, in rev-vdW-DF2, with spin, 2 runs (72 to 80 atoms): 1,401 to 1,799 s each on 32 vCPUs (AMD EPYC).", "search over packings with the learned potential PET-MAD-S and D3, 2 runs (44 atoms): 128 to 187 s each on 16 vCPUs (AMD EPYC, Intel Xeon).", "single points in VASP, in rev-vdW-DF2, with spin (44 atoms): 1,576 s on 16 vCPUs (AMD EPYC)."]}